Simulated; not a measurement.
{"formula": "Sc5Ga2As", "space_group": "Amm2", "property": "Bader charges", "method": {"name": "r²SCAN, with Bader's analysis of the density", "program": "our DFT code", "known_error": "In our tests on over 100 crystals, our DFT code's and VASP's mean charges of an element differed by 0.01 e in the median, and by about 0.3 e at most, in perchlorates, where our DFT code's match a calculation with all the electrons."}, "notes": ["Sites are numbered by element in the order of the structure's list, and are given only where an element's atoms differ by 0.05 e or more.", "A Bader charge is not an oxidation state: in a salt it's usually smaller, and in an alloy it also counts how the atoms share the space.", "Our own script averages the atoms' charges, and gives any maximum of the density on a bond between two like atoms of a non-metal or metalloid to those atoms.", "Electrons between the atoms, as in an electride, count as an atom's unless the density has a maximum there."], "values": {"mean_charges_e": {"Sc": 1.31, "Ga": -2.26, "As": -2.01}, "charges_of_unlike_sites_e": {"Sc1": 1.38, "Sc2": 0.97, "Sc3": 1.21, "Sc4": 1.32, "Sc5": 1.42}, "mean_basin_volumes_Å3": {"Sc": 14.0, "Ga": 31.3, "As": 30.8}}, "structure": {"cell": {"a": 5.962, "b": 13.795, "c": 7.948}, "sites": [["Sc", "2a", 0, 0, 0], ["Sc", "2b", 0.5, 0, 0.4799], ["Sc", "4d", 0, 0.1197, 0.3596], ["Sc", "4e", 0.5, 0.1187, 0.116], ["Sc", "8f", 0.2454, 0.167, 0.7397], ["Ga", "2a", 0, 0, 0.6381], ["Ga", "2b", 0.5, 0, 0.8382], ["Ga", "4d", 0, 0.1977, 0.0429], ["As", "4e", 0.5, 0.196, 0.435]], "relaxed_in": "r²SCAN", "starting_structure": "a guess, made by putting other elements into another crystal's structure, and relaxing or resizing it with learned potentials"}, "ground_state": {"method": "r²SCAN", "program": "our DFT code", "energy_above_hull_meV_per_atom": 0, "magnetic_order": "none"}, "run_times": {"this_property": ["Our DFT code, r²SCAN single point with Bader charges (16 atoms, 280 k-points): 27 s on 16 vCPUs (AMD EPYC)."]}}